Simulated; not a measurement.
{"formula": "Sc2Pd12Ge7", "space_group": "P-6", "property": "orbital make-up of the electronic states", "method": {"name": "r²SCAN, with Löwdin's projections of the states", "program": "our DFT code", "known_error": "In our tests on 61 crystals, our DFT code and VASP agreed within 0.05 eV on a centre and 1 point on a share nine times in ten, but another choice of orbitals often changes a share by 10 to 60% of itself, and typically moves a centre by 0.1 eV, or by 0.3 for an early metal's d and 0.7 for a metal's p."}, "notes": ["Our DFT code projects the states on free atoms' orbitals, made orthogonal by Löwdin's method, and our own script averages over energy, so counts and shares are approximate.", "A shell's centre is the mean energy of the middle 80% of its filled states, over all its element's atoms, and its marks are the means around their 10% and 90% points. Its count includes its share of the bonds, so a formally empty shell has one too.", "Energies are from the Fermi level, and states are counted down to −12 eV, or −17 for Sc 3d, Ge 4s and Ge 4p. A shell may have gaps between its marks, so its centre is a mean and needn't be a level. Weight in a distant band can pull a mark far out, and the centre too.", "Densities of states are of both spins, and are converged to about 5%, except beside narrow peaks and in dips. Those at the Fermi level are averaged over about 0.1 eV, so beside a steep edge they take in its tail.", "The rest of the states lies in shells that aren't named, such as most elements' outer s, or in no orbital, as between the atoms. Most metals' empty p shells aren't projected on, so their neighbours' counts and shares take in part of that weight.", "The d shell of Sc is wide enough to take in part of the neighbours' states, so its weight in the filled states and at the Fermi level can be too high."], "values": {"filled_shells": {"Sc 3d": {"electrons_per_atom": 1.8, "centre_eV": -2.11, "lower_mark_eV": -6.2, "upper_mark_eV": -0.3}, "Pd 4d": {"electrons_per_atom": 9.3, "centre_eV": -3.63, "lower_mark_eV": -5.6, "upper_mark_eV": -1.9}, "Ge 4s": {"electrons_per_atom": 1.4, "centre_eV": -9.47, "lower_mark_eV": -10.8, "upper_mark_eV": -2.8}, "Ge 4p": {"electrons_per_atom": 2.9, "centre_eV": -4.06, "lower_mark_eV": -6.2, "upper_mark_eV": -0.8}}, "states_at_the_fermi_level_per_eV_per_atom": 0.29, "mean_states_per_eV_per_atom_in_ranges_from_the_fermi_level": {"−1.5 to 0 eV": 0.42, "−0.3 to 0 eV": 0.25, "0 to 0.3 eV": 0.34, "0 to 1.5 eV": 0.42}, "shares_at_the_fermi_level_percent": {"Ge 4p": 31, "Pd 4d": 30, "Sc 3d": 27, "Ge 4s": 4, "the rest": 8}, "states_at_the_fermi_level_per_eV_per_atom_of_its_element": {"Sc 3d": 0.83, "Pd 4d": 0.15, "Ge 4s": 0.033, "Ge 4p": 0.27}}, "structure": {"cell": {"a": 10.217, "c": 3.708}, "sites": [["Sc", "1a", 0, 0, 0], ["Sc", "1d", "1/3", "2/3", 0.5], ["Pd", "3j", 0.1117, 0.4033, 0], ["Pd", "3j", 0.3944, 0.2182, 0], ["Pd", "3k", 0.0491, 0.7782, 0.5], ["Pd", "3k", 0.5311, 0.1002, 0.5], ["Ge", "1e", "2/3", "1/3", 0], ["Ge", "3j", 0.0799, 0.6227, 0], ["Ge", "3k", 0.2523, 0.0417, 0.5]], "relaxed_in": "r²SCAN", "starting_structure": "a guess, made by putting other elements into a known structure and scaling its cell"}, "ground_state": {"method": "r²SCAN", "program": "our DFT code", "energy_above_hull_meV_per_atom": 23, "magnetic_order": "none"}, "notes_on_the_results": {"notes": ["Within 1.5 eV of the Fermi level the density of states, per eV and atom and averaged over about 0.1 eV, is highest (0.62) at −0.65 eV. Within 1.5 eV of the Fermi level it is lowest (0.25) at −0.15 eV."]}, "run_times": {"this_property": ["Our DFT code, r²SCAN single point with density of states (21 atoms, 160 k-points, 1,152-point k-mesh for the density of states): 2.2 min on 16 vCPUs (Intel Xeon)."]}}